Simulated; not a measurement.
{"title": "V dissolved in Ta₅N₆", "series": ["Guests in Ta₅N₆, between the sites", "Guests in Ta₅N₆, on the Ta site", "V in conducting nitrides, between the sites", "V in conducting nitrides, on a metal's site"], "method": "Plane-wave PAW DFT in our DFT code, in a neutral periodic cell of the ideal crystal, of fixed size, at 0 K, with no zero-point energy or spin–orbit coupling. The learned potentials PET-MAD-S 1.6 and PET-OMat-S 1.0 proposed starting structures, and give none of the values. r²SCAN relaxed them with quicker settings: a 2×2×1 k-mesh, a smearing of 0.2 eV, coarser grids, larger cores for a host's late metals, and plane waves that fade out around 390 eV. r²SCAN's energies are single points at those structures, on a 7×7×3 mesh (interpolated from a coarser one) with that cutoff at 510 eV and a search for lower electronic and magnetic states, and are extrapolated from a smearing of 0.1 eV to none. PBEsol, RPBE and optB86b-vdW gave single points on the coarse mesh, with spin only where r²SCAN has moments and with those structures stretched to each one's own lattice, and take r²SCAN's correction for the mesh. Tantalum has 13 valence electrons.", "definitions": "A solution energy is that of putting one guest atom in the crystal, and is positive where that costs energy. The guest comes from body-centred cubic V. A removed host atom joins its own pure element (body-centred cubic Ta; N₂ gas), so energies for different sites aren't for one equilibrium. A relaxation volume is by how much the defect would swell the crystal at a fixed shape (which the bulk modulus also assumes), from the cell's pressure. The strain energy is roughly what that swelling would take off the solution energy, and hasn't been taken off.", "known_errors": "These solution energies haven't been checked against measurements. In tests, a final mesh 1.6 times as dense moved 9 solution energies by 0.03 eV on average (0.9% of their size, and 0.06 eV at most). Cells of twice the size moved 15 solution energies by 0.05 eV on average (1.4% of their size, and 0.19 eV at most). VASP in our DFT code's place moved 9 solution energies by 0.01 eV on average (0.3% of their size, and 0.03 eV at most).", "host": {"name": "Ta₅N₆", "structure": "Nb₅N₆ type, with ordered metal vacancies", "space_group": "P6_3/mcm (193)", "r²SCAN lattice constants, Å": [5.186, 5.186, 10.42], "r²SCAN bulk modulus, GPa": 306, "supercell": "176 sites, at least 10.37 Å from their images", "formation energy, eV per atom": {"r²SCAN": -1.3, "PBEsol": -1.31, "RPBE": -0.93, "optB86b-vdW": -1.3}, "r²SCAN mean Bader charges, e": {"Ta": 2.05, "N": -1.71}}, "sites": {"on the Ta site": {"solution energy, eV": {"against pure Ta": {"r²SCAN": -0.98, "PBEsol": -0.05, "RPBE": -0.43, "optB86b-vdW": -0.22}}, "agreement": "r²SCAN, PBEsol, RPBE and optB86b-vdW put it from -0.98 to -0.05 eV, a spread of 95% of r²SCAN's value.", "in r²SCAN": {"guest's nearest atoms' distances, Å": {"N": [2.14, 2.14, 2.14, 2.14, 2.14, 2.14]}, "guest's Bader charge, e": 1.55, "guest's Bader volume, Å³": 8.4, "guest's moment, μB": 1.96, "relaxation volume, Å³": -1.8, "those distances in the perfect crystal, Å": {"N": [2.13, 2.13, 2.13, 2.13, 2.13, 2.13]}, "guest's distance from the site, Å": 0.0, "largest move of a host atom, Å": 0.13, "strain energy of the fixed cell, eV": 0.0, "atoms around the guest (x y z from it, Å)": "N -1.71 0.05 -1.29; N 0.89 1.45 -1.29; N 0.81 -1.50 -1.29; N -0.81 -1.50 1.29; N -0.89 1.46 1.29; N 1.71 0.05 1.29; Ta 0.00 -2.87 0.00; Ta 2.48 1.43 0.00; Ta -2.48 1.44 0.00; Ta -0.83 1.54 -2.60; Ta 1.75 -0.05 -2.60; Ta -0.92 -1.49 -2.60; Ta -1.75 -0.05 2.60; Ta 0.92 -1.49 2.60; Ta 0.83 1.54 2.60", "each Wyckoff site's energy over the lowest, with the quicker settings, eV": [["4d", 0.0], ["6g", 1.18]]}}, "added, as an interstitial": {"solution energy, eV": {"r²SCAN": 0.66, "PBEsol": 0.99, "RPBE": 1.37, "optB86b-vdW": 0.95}, "agreement": "r²SCAN, PBEsol, RPBE and optB86b-vdW put it from 0.66 to 1.37 eV, a spread of 108% of r²SCAN's value.", "in r²SCAN": {"form": "The guest lies off the sites, 2.18 Å from the nearest.", "guest's nearest atoms' distances, Å": {"N": [2.15, 2.15, 2.16, 2.16, 2.16, 2.16]}, "guest's Bader charge, e": 1.46, "guest's Bader volume, Å³": 8.5, "guest's moment, μB": 2.04, "relaxation volume, Å³": 4.9, "atoms around the guest (x y z from it, Å)": "N 0.87 1.51 -1.26; N -0.87 -1.51 1.26; N 1.75 0.00 1.26; N -0.87 1.52 1.26; N 0.87 -1.52 -1.26; N -1.75 0.00 -1.26; Ta 2.66 1.53 0.00; Ta 0.00 3.07 0.00; Ta -2.66 -1.53 0.00; Ta 0.00 -3.07 0.00; Ta 0.85 -1.45 2.65; Ta 1.68 -0.02 -2.65; Ta -0.85 1.45 -2.65; Ta -1.68 0.01 2.65; Ta 2.73 -1.58 0.00; Ta -2.73 1.58 0.00; Ta 0.85 1.48 2.65; Ta -0.85 -1.48 -2.65", "strain energy of the fixed cell, eV": 0.01}}}, "notes_on_the_results": {"doubts": ["In r²SCAN this ideal crystal would gain by forming vacancies at any chemical potentials, so a real one probably differs from it, and nothing is given for an equilibrium."]}, "run_times": ["r²SCAN relaxation of the perfect supercell, in our DFT code (176 atoms): 78 s on 16 vCPUs (AMD EPYC).", "r²SCAN single points at the full cutoff, on the fine mesh with a search for lower electronic states, and on the coarse mesh, in our DFT code (176 atoms): 936 s on 32 vCPUs (Intel Xeon).", "single points in PBEsol, RPBE, optB86b-vdW, in our DFT code (176 atoms): 136 s on 8 vCPUs (AMD EPYC).", "relaxations of a reference crystal or molecule in each functional, in our DFT code, 8 runs (1 to 22 atoms): 5 to 45 s each on 8 vCPUs (AMD EPYC).", "a search for single sites' forms with the learned potential PET-MAD-S 1.6, which only proposes structures (176 atoms): 228 s on 4 vCPUs (AMD EPYC).", "r²SCAN relaxations of one site, in our DFT code (176 atoms): 708 s on 8 vCPUs (AMD EPYC 9755).", "r²SCAN single points at the full cutoff, on the fine mesh with a search for lower electronic states, and on the coarse mesh, in our DFT code, 5 runs (176 to 177 atoms): 34 to 68 s each on one H100.", "single points in PBEsol, RPBE, optB86b-vdW, in our DFT code, 2 runs (176 to 177 atoms): 28 to 99 s each on one H100.", "a search for forms and paths with the learned potential PET-MAD-S 1.6, which only proposes structures (177 atoms): 4,317 s on 8 vCPUs (Intel Xeon).", "a stretch of the search for the lowest path, which is many r²SCAN relaxations and elastic bands, in our DFT code, 2 runs (177 atoms): 695 to 893 s each on one H100.", "a search for forms and paths with the learned potential PET-OMat-S 1.0, which only proposes structures (177 atoms): 3,167 s on 8 vCPUs (AMD EPYC)."]}